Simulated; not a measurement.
{"title": "Ordered monolayers of R–COOH (R = pentafluorophenyl) on bare Cu(111)", "method": "Plane-wave PAW DFT in VASP 6.6.1, at 0 K with no vibrations. rev-vdW-DF2 relaxed the structures, and r²SCAN+rVV10, optB88-vdW and BEEF-vdW are single points on those. The three vdW-DFs use VASP's recommended PAW datasets at 500 eV, and r²SCAN+rVV10 harder ones at 600 eV. The single points have real-space projectors, a dipole correction and on a metal a finer mesh of k-points than the relaxations. Smearing is Gaussian, of 0.15 eV on a metal and otherwise 0.03, and energies are extrapolated to none. At each density, rigid molecules with extended chains were packed from random starts, the learned potential PET-MAD-S with D3 relaxed and varied the best of those, and DFT relaxed the lowest few. The free molecule is the lowest of up to four conformers, with its chain extended.", "known_errors": "This kind of calculation missed our marks against measured monolayers, each of which was compared at its measured density, or else at the one with the lowest energy per molecule. For 33 layers the change of work function was off by 0.5 to 0.6 eV (69 to 87%, by the functional), mostly too negative, which is about as poor as guessing one value. Only 8 of those were measured from a clean face, and there rev-vdW-DF2 was off by 0.4 eV (56%). The tilts of 22 were off by 23° (109%), mostly too large. The thicknesses of 13 were off by 18%, and the densities of 18 by 19%, both mostly too small. The energies are unchecked. A second, harder search of 55 random layers found a packing over 0.1 eV lower for 3 of them, by up to 0.3 eV (16%). It moved their changes of work function, which depend strongly on the packing, by about 0.14 eV (12%) on average, and by up to 1.6 eV. Finer k-points moved 16 layers' energies by at most 0.02 eV (0.3% on average). The layer is a perfect crystal with at most three molecules in its cell, on a flat face. So small a cell can space the heads unevenly, which overstates a layer's crowding. A real layer has disordered chains, domains and pinholes, and may rebuild the face, as thiolates do on Cu, Ag and Au by binding adatoms. The search started from the stated form of the head, with acidic protons free to move, so another form may be lower. No barrier to forming the layer, or to its falling apart, was calculated. The energies leave out the entropy that a gas loses on binding, and any solvent, so they don't by themselves say which density forms. ", "face": {"name": "bare Cu(111)", "made": "The slab was cut from the bulk crystal, with 4 atomic layers. The lowest 2 are held at the bulk's places. It keeps the lattice constants of r²SCAN+rVV10, and was relaxed again in each layer's own cell."}, "molecule": {"formula": "C₇HF₅O₂", "smiles": "OC(=O)c1c(F)c(F)c(F)c(F)c1F", "R": "pentafluorophenyl"}, "equation": "R–COOH → RCOO* + ½ H₂", "notation": "* marks what is on the face, and a negative energy is downhill from the clean face and the gas. A tilt is from the face's normal, and the thickness runs from the clean face's highest atom to each molecule's highest, both other than H, and is averaged over the cell's molecules. The change of work function is that of the vacuum level over the face, against that under the slab.", "layers": [{"molecules_per_nm²": 3.64, "area_per_molecule_Å²": 27.4, "molecules_in_the_cell": 2, "k_points": "4×8", "energy_of_the_equation_per_molecule_eV": {"rev-vdW-DF2": -1.04, "r²SCAN+rVV10": -1.36, "optB88-vdW": -1.31, "BEEF-vdW": -0.81}, "energy_per_area_in_rev-vdW-DF2_eV_per_nm²": -3.8, "change_of_work_function_eV": {"rev-vdW-DF2": 0.24, "r²SCAN+rVV10": 0.16, "optB88-vdW": 0.28, "BEEF-vdW": 0.42}, "work_function_of_the_clean_slab_eV": {"rev-vdW-DF2": 5.05, "r²SCAN+rVV10": 4.93, "optB88-vdW": 5.06, "BEEF-vdW": 4.97}, "tilt_of_each_tail_degrees": [22, 14], "thickness_Å": 7.9, "each_molecule's_bonds_to_the_face_Å": ["O–Cu 2.04, O–Cu 2.10, O–Cu 2.21", "O–Cu 1.99, O–Cu 1.99"], "packings_relaxed_with_the_potential": 80, "DFT's_other_packings_above_it_eV_per_molecule": [0.0, 0.0]}, {"molecules_per_nm²": 3.04, "area_per_molecule_Å²": 32.9, "molecules_in_the_cell": 1, "k_points": "6×8", "energy_of_the_equation_per_molecule_eV": {"rev-vdW-DF2": -0.94, "r²SCAN+rVV10": -1.28, "optB88-vdW": -1.23, "BEEF-vdW": -0.7}, "energy_per_area_in_rev-vdW-DF2_eV_per_nm²": -2.9, "change_of_work_function_eV": {"rev-vdW-DF2": 0.06, "r²SCAN+rVV10": -0.01, "optB88-vdW": 0.1, "BEEF-vdW": 0.21}, "work_function_of_the_clean_slab_eV": {"rev-vdW-DF2": 5.05, "r²SCAN+rVV10": 4.94, "optB88-vdW": 5.07, "BEEF-vdW": 4.97}, "tilt_of_each_tail_degrees": [48], "thickness_Å": 6.3, "each_molecule's_bonds_to_the_face_Å": ["O–Cu 2.02, O–Cu 2.05"], "packings_relaxed_with_the_potential": 62, "DFT's_other_packings_above_it_eV_per_molecule": [0.01, 0.05]}, {"molecules_per_nm²": 2.6, "area_per_molecule_Å²": 38.4, "molecules_in_the_cell": 1, "k_points": "7×7", "energy_of_the_equation_per_molecule_eV": {"rev-vdW-DF2": -0.82, "r²SCAN+rVV10": -1.12, "optB88-vdW": -1.05, "BEEF-vdW": -0.63}, "energy_per_area_in_rev-vdW-DF2_eV_per_nm²": -2.1, "change_of_work_function_eV": {"rev-vdW-DF2": 0.24, "r²SCAN+rVV10": 0.17, "optB88-vdW": 0.29, "BEEF-vdW": 0.4}, "work_function_of_the_clean_slab_eV": {"rev-vdW-DF2": 5.08, "r²SCAN+rVV10": 4.97, "optB88-vdW": 5.08, "BEEF-vdW": 4.99}, "tilt_of_each_tail_degrees": [43], "thickness_Å": 6.8, "each_molecule's_bonds_to_the_face_Å": ["O–Cu 2.01, O–Cu 2.02"], "packings_relaxed_with_the_potential": 55, "DFT's_other_packings_above_it_eV_per_molecule": [0.02, 0.04]}], "between_the_densities": {"molecules_per_nm²_with_the_lowest_energy_per_molecule": {"rev-vdW-DF2": 3.64, "r²SCAN+rVV10": 3.64, "optB88-vdW": 3.64, "BEEF-vdW": 3.64}, "one_density_is_within_0.05_eV_of_the_lowest_in_every_method": true, "energy_of_each_added_molecule_eV": {"from 2.60 to 3.04 per nm²": {"rev-vdW-DF2": -1.7, "r²SCAN+rVV10": -2.2, "optB88-vdW": -2.3, "BEEF-vdW": -1.1}, "from 3.04 to 3.64 per nm²": {"rev-vdW-DF2": -1.5, "r²SCAN+rVV10": -1.8, "optB88-vdW": -1.7, "BEEF-vdW": -1.4}}, "note": "An added molecule's energy is a small difference between two layers, which magnifies their errors several times."}, "structure_of_one_layer": {"molecules_per_nm²": 3.64, "cell_Å": [[10.07, 4.36, 0.0], [-2.518, 4.36, 0.0], [0.0, 0.0, 30.0]], "atoms_Å": ["Cu 0.00 1.45 1.00 held", "Cu 1.26 0.73 3.06 held", "Cu 0.01 4.38 5.14", "Cu 1.27 3.68 7.26", "Cu 1.26 3.63 1.00 held", "Cu 2.52 2.91 3.06 held", "Cu 3.76 2.18 5.14", "Cu 2.56 5.85 7.16", "Cu -1.26 3.63 1.00 held", "Cu 0.00 2.91 3.06 held", "Cu 1.25 2.19 5.21", "Cu 2.51 1.49 7.28", "Cu 2.52 1.45 1.00 held", "Cu 1.26 5.09 3.06 held", "Cu 2.51 4.36 5.13", "Cu 3.81 3.66 7.19", "Cu 3.78 3.63 1.00 held", "Cu 5.04 2.91 3.06 held", "Cu 3.78 6.55 5.11", "Cu 5.03 5.80 7.20", "Cu 5.04 5.81 1.00 held", "Cu 6.29 5.09 3.06 held", "Cu 7.56 4.37 5.15", "Cu 6.29 7.95 7.28", "Cu 2.52 5.81 1.00 held", "Cu 3.78 5.09 3.06 held", "Cu 5.03 4.37 5.11", "Cu 6.29 3.63 7.19", "Cu 6.29 3.63 1.00 held", "Cu 5.04 7.27 3.06 held", "Cu 6.30 6.56 5.16", "Cu 7.54 5.81 7.20", "Cu 7.55 5.81 1.00 held", "Cu 8.81 5.09 3.06 held", "Cu 10.05 4.38 5.14", "Cu -1.27 3.69 7.12", "Cu 6.29 7.99 1.00 held", "Cu 7.55 7.27 3.06 held", "Cu 8.81 6.56 5.12", "Cu -0.03 1.48 7.25", "O 8.82 3.72 9.32", "C 8.68 4.91 9.73", "O 8.85 5.95 8.98", "C 8.23 5.14 11.12", "C 7.63 4.13 11.89", "F 7.45 2.88 11.40", "C 7.17 4.35 13.19", "F 6.62 3.35 13.90", "C 7.28 5.62 13.75", "F 6.83 5.84 15.00", "C 7.87 6.65 13.02", "F 7.99 7.88 13.57", "C 8.33 6.41 11.73", "F 8.89 7.46 11.10", "O 1.47 3.98 9.21", "C 0.87 4.93 9.80", "O 0.06 5.76 9.26", "C 1.17 5.12 11.25", "C 0.23 5.65 12.15", "F -1.02 5.98 11.73", "C 0.51 5.84 13.50", "F -0.43 6.35 14.32", "C 1.77 5.50 13.99", "F 2.05 5.68 15.29", "C 2.73 4.99 13.13", "F 3.96 4.67 13.61", "C 2.43 4.80 11.79", "F 3.43 4.33 11.00"]}, "run_times": ["rev-vdW-DF2 relaxation of a molecule in VASP, with the learned potential PET-MAD-S choosing the steps, 2 runs (15 atoms): 304 to 451 s each on 32 vCPUs (AMD EPYC).", "single points of a molecule in VASP, in rev-vdW-DF2, optB88-vdW, BEEF-vdW (15 atoms): 378 s on 32 vCPUs (AMD EPYC).", "single points of a molecule in VASP, in r²SCAN+rVV10 (15 atoms): 400 s on 32 vCPUs (AMD EPYC).", "rev-vdW-DF2 relaxation of a molecule in VASP, with the learned potential PET-MAD-S choosing the steps (2 atoms): 160 s on 8 vCPUs (AMD EPYC).", "single points of a molecule in VASP, in rev-vdW-DF2, optB88-vdW, BEEF-vdW (2 atoms): 206 s on 8 vCPUs (AMD EPYC).", "single points of a molecule in VASP, in r²SCAN+rVV10 (2 atoms): 183 s on 8 vCPUs (AMD EPYC).", "search over packings with the learned potential PET-MAD-S and D3 (68 atoms): 290 s on 32 vCPUs (Intel Xeon).", "rev-vdW-DF2 relaxation in VASP, with the learned potential PET-MAD-S choosing the steps, 3 runs (68 atoms): 1,592 to 3,032 s each on 32 vCPUs (AMD EPYC).", "rev-vdW-DF2 relaxation in VASP, with the learned potential PET-MAD-S choosing the steps, 12 runs (24 to 42 atoms): 651 to 6,018 s each on 16 vCPUs (AMD EPYC).", "single points in VASP, in rev-vdW-DF2, optB88-vdW, BEEF-vdW (68 atoms): 3,130 s on 32 vCPUs (AMD EPYC).", "single points in VASP, in r²SCAN+rVV10, 6 runs (24 to 68 atoms): 1,130 to 2,864 s each on 32 vCPUs (AMD EPYC, Intel Xeon).", "single points in VASP, in rev-vdW-DF2, with spin (68 atoms): 707 s on 32 vCPUs (Intel Xeon).", "single points in VASP, in rev-vdW-DF2, optB88-vdW, BEEF-vdW, 5 runs (24 to 42 atoms): 1,630 to 3,116 s each on 16 vCPUs (AMD EPYC, Intel Xeon).", "search over packings with the learned potential PET-MAD-S and D3, 2 runs (38 to 42 atoms): 122 to 196 s each on 16 vCPUs (Intel Xeon).", "single points in VASP, in rev-vdW-DF2, with spin, 2 runs (38 to 42 atoms): 986 to 1,172 s each on 16 vCPUs (AMD EPYC)."]}